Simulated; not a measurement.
{"formula": "Y4PdAl", "space_group": "F-43m", "property": "Bader charges", "method": {"name": "r²SCAN, with Bader's analysis of an all-electron density by linearised augmented plane waves (LAPW), on the structure that was relaxed by PAW", "program": "The DFT code, after a first analysis in the DFT code", "known_error": "LAPW is used since a first analysis by PAW showed a very flat density between the atoms. There a small change of the density can create, remove or multiply the electrons outside the atoms, and the DFT code warns that even a small error or strain can change an atom's charge by over 1 e. We give no figure for LAPW's own error, and these values are for one functional, one volume and one k-mesh, and for its default basis. A larger basis can still change or remove a faint maximum."}, "notes": ["Sites are numbered by element in the order of the structure's list, and are given only where an element's atoms differ by 0.05 e or more.", "A Bader charge is not an oxidation state: in a salt it's usually smaller, and in an alloy it also counts how the atoms share the space.", "Our own script averages the atoms' charges, and gives any maximum of the density on a bond between two like atoms of a non-metal or metalloid to those atoms.", "Electrons between the atoms, as in an electride, count as an atom's unless the density has a maximum there."], "values": {"mean_charges_e": {"Y": 1.12, "Pd": -2.58, "Al": -1.71}, "charges_of_unlike_sites_e": {"Y1": 1.39, "Y2": 0.82, "Y3": 1.25}, "mean_basin_volumes_Å3": {"Y": 21.5, "Pd": 35.4, "Al": 34.5}, "electrons_outside_the_atoms_per_formula_unit": 0.2}, "structure": {"cell": {"a": 13.625}, "sites": [["Y", "16e", 0.1054, 0.1054, 0.1054], ["Y", "24f", 0.3149, 0, 0], ["Y", "24g", 0.5576, 0.25, 0.25], ["Pd", "16e", 0.8946, 0.8946, 0.8946], ["Al", "16e", 0.3282, 0.3282, 0.3282]], "relaxed_in": "r²SCAN", "starting_structure": "a guess, made by putting other elements into another crystal's structure, and relaxing or resizing it with learned potentials"}, "ground_state": {"method": "r²SCAN", "program": "dft", "energy_above_hull_meV_per_atom": 0, "magnetic_order": "none"}, "notes_on_the_results": {"notes": ["The density has maxima away from the nuclei, whose 0.20 electrons per formula unit belong to no atom.", "Of those electrons, 0.10 lie in maxima that are faint: on the way to a nearby nucleus the density falls by at most 0.7%. The charges of a formula unit's atoms add up to the electrons outside the atoms, and so depend on them too.", "A run by PAW on the same build, with a cutoff of 700 eV, has 0.21 electrons per formula unit outside the atoms, and the same charges within 0.02 e."]}, "run_times": {"this_property": ["r²SCAN single point with Bader charges (24 atoms, 5×5×5 k-mesh): 87 s on 4 vCPUs (AMD EPYC).", "r²SCAN all-electron LAPW single point with Bader charges (24 atoms, 5×5×5 k-mesh): 10 min on 4 vCPUs (Intel Xeon).", "r²SCAN single point with Bader charges (24 atoms, 5×5×5 k-mesh, 700 eV cutoff): 68 s on 4 vCPUs (Intel Xeon).", "Together these used 51 vCPU-minutes."]}}